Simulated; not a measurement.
{"formula": "ScIrGe2", "space_group": "Immm", "property": "Bader charges", "method": {"name": "r²SCAN, with Bader's analysis of the density", "program": "our DFT code", "known_error": "In our tests on over 100 crystals, our DFT code's and VASP's mean charges of an element differed by 0.01 e in the median, and by about 0.3 e at most, in perchlorates, where our DFT code's match a calculation with all the electrons."}, "notes": ["Sites are numbered by element in the order of the structure's list, and are given only where an element's atoms differ by 0.05 e or more.", "A Bader charge is not an oxidation state: in a salt it's usually smaller, and in an alloy it also counts how the atoms share the space.", "Our own script averages the atoms' charges, and gives any maximum of the density on a bond between two like atoms of a non-metal or metalloid to those atoms.", "Electrons between the atoms, as in an electride, count as an atom's unless the density has a maximum there.", "The values leave out spin–orbit coupling."], "values": {"mean_charges_e": {"Sc": 1.63, "Ir": -1.46, "Ge": -0.09}, "charges_of_unlike_sites_e": {"Sc1": 1.66, "Sc2": 1.59, "Ge1": -0.05, "Ge2": -0.51, "Ge3": 0.11}, "mean_basin_volumes_Å3": {"Sc": 11.7, "Ir": 23.3, "Ge": 17.9}}, "structure": {"cell": {"a": 4.075, "b": 8.695, "c": 15.979}, "sites": [["Sc", "4g", 0, 0.2359, 0], ["Sc", "4i", 0, 0, 0.2034], ["Ir", "8l", 0, 0.2503, 0.3567], ["Ge", "4i", 0, 0, 0.4242], ["Ge", "4j", 0.5, 0, 0.0756], ["Ge", "8l", 0, 0.3485, 0.2056]], "relaxed_in": "r²SCAN", "starting_structure": "a guess, made by putting other elements into another crystal's structure, and relaxing or resizing it with learned potentials"}, "ground_state": {"method": "r²SCAN", "program": "our DFT code", "energy_above_hull_meV_per_atom": 45, "magnetic_order": "none"}, "run_times": {"this_property": ["Our DFT code, r²SCAN single point with Bader charges (16 atoms, 384 k-points): 46 s on 16 vCPUs (Intel Xeon)."]}}